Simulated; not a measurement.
{"formula": "LaAgP2Se6", "space_group": "P-31c", "property": "band gap", "method": {"name": "HSE06, without phonons or spin–orbit coupling, but for the values that name the coupling", "program": "dft", "known_error": "In our tests on 80 compounds of Cu or Ag, HSE06 missed the measured gap by 0.35 eV on average, and was usually too narrow."}, "notes": ["HSE06's band edges were sought on its k-mesh, at points where the ground state's bands lie at or near their edges, and where its own levels pointed to a narrower gap. So a place that symmetry doesn't fix is usually taken from those bands, and is only rough.", "Coordinates of k are in the reciprocal axes of the conventional cell."], "structure": {"cell": {"a": 6.751, "c": 13.72}, "sites": [["Ag", "2c", "1/3", "2/3", 0.25], ["La", "2a", 0, 0, 0.25], ["P", "4f", "1/3", "2/3", 0.6668], ["Se", "12i", 0.0162, 0.3668, 0.618]], "relaxed_in": "r²SCAN+rVV10", "starting_structure": "a guess, made by putting other elements into another crystal's structure, and relaxing or resizing it with learned potentials"}, "values": {"band_gap_eV": 2.26, "gap_type": "indirect", "valence_top_at": "near k = (0.18, 0.18, 0.16)", "conduction_bottom_at": "near k = (0.67, −0.33, 0.16)", "least_direct_gap_eV": 2.39, "least_direct_gap_at": "near k = (0.67, −0.33, 0.41)", "band_gap_with_spin_orbit_eV": 2.25}, "ground_state": {"method": "r²SCAN+rVV10", "program": "dft", "energy_above_hull_meV_per_atom": 53, "band_gap_eV": 1.7, "magnetic_order": "none"}, "notes_on_the_results": {"notes": ["The gap with spin–orbit coupling is HSE06's, less the 0.01 eV that the coupling takes from the gap in r²SCAN on this structure."]}, "run_times": {"this_property": ["HSE06 single point with band energies (20 atoms, 32 k-points, bands at 5 k-points): 96 s on 16 vCPUs (AMD EPYC).", "r²SCAN single point, 2 runs (20 atoms): 12 s (32 k-points) and 18 s (75 k-points) on 4 vCPUs (AMD EPYC).", "r²SCAN single point with band energies, 3 runs (20 atoms, 32 k-points): from 12 s (bands at 19 k-points) to 16 s (bands at 30 k-points) on 16 vCPUs (AMD EPYC), summing to 41 s.", "r²SCAN+SOC single point with band energies (20 atoms, 32 k-points, with a search for the band edges over many further k-points): 27 s on 16 vCPUs (AMD EPYC).", "Together these used 46 vCPU-minutes.", "Of these, the runs added for a study of the band edges with spin–orbit coupling (methods run: r²SCAN, r²SCAN+SOC) used 20 vCPU-minutes.", "A calculation may also rest on runs that weren't added for it."]}}